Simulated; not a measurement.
{"material": "P6₃/mmc Tb(10-10) on F-43m TiNiSn(100)", "family": "metals on semiconductors and insulators", "design": {"substrate": "TiNiSn", "film": "Tb", "fit": 1}, "method": "One abrupt interface between two stoichiometric slabs in vacuum, at 0 K, with the film strained to the substrate. Indices are on the axes of each space group's standard setting. Each crystal was relaxed beforehand in r²SCAN+rVV10 in VASP. The learned potential PET-MAD ranked its faces and endings, and with D3 chose the arrangement, and but for magnetic metals and some other magnets set the film's thinning and inner displacements and each slab's far face, which DFT holds as they are. r²SCAN+rVV10 in our DFT code (PAW, 480 eV, dipole correction) relaxed up to 6 Å on each side of the interface, and the same atoms of each slab alone, for up to three pairs of endings. The values are those of the pair with the highest work of separation less the cost of its two cuts, which is the potential's less what the bare slabs gain in DFT. Band edges are those of the unstrained bulk crystals in HSE06, plus any spin–orbit shift from r²SCAN in VASP, lined up by the atoms' potentials in each slab's middle, and followed to the interface along any field there.", "check_against_measurements": {"summary": "The barriers were compared with published measurements on 249 pairs, whatever face was measured and with a pair's two barriers related by its measured gap, and were 0.45 eV off for electrons and 0.53 for holes (root mean square), with the largest misses on wide gaps. Their differences between two substrates under one metal beat predicting none, though for electrons only narrowly without the gaps of over 5 eV, but those between two metals on one substrate didn't: they were 0.44 eV off against 0.38, though 70% of those measured at 0.2 eV or more had the right sign. The works were compared with those of 62 pairs, mostly from liquid drops on ceramics or glass and then raised by 28% (the median by which the solid metals' calculated surface energies exceed their liquids' measured surface tensions), and were 0.76 J/m² too high on average, most of all on nitrides, SiC and diamond, and their differences were worse than predicting none (1.04 against 0.54 J/m²). The dipole is unchecked. Where two metals' barriers were calculated to differ by 0.65 eV or more, the measured difference was typically a third of that, so a ranking of metals is the calculation's, and may not hold in real contacts. The 25 electron barriers that were calculated at 0.6 eV or less, with 1.5 eV or more for holes, were 0.5 eV too low on average. About a fifth of the library was added after this comparison: most of its magnets, ordered alloys and semimetals, every crystal of over 24 atoms, and those with Pr, Nd or a noble gas. Eleven electron barriers with those metals, seven of them Cr's, were then 0.77 eV off, or 0.43 without Cr on BN, which was 2.2 eV too low. Three more were stopped unfinished.", "properties": {"electron barrier": {"bar": "missed, with an error in a change of substrate of 0.63 eV, against a bar of 0.40 and 1.31 for predicting no change", "least_change_taken_as_resolved": "0.65 eV"}, "hole barrier": {"bar": "missed, with an error in a change of substrate of 0.80 eV, against a bar of 0.40 and 1.71 for predicting no change", "least_change_taken_as_resolved": "0.8 eV"}}, "failed": {"a barrier's change between two metals on one substrate": "an error of 0.44 eV, against a bar of 0.40 and 0.38 for predicting no change", "work of separation": "an error in a change of 1.04 J/m², against a bar of 0.45 and 0.54 for predicting no change"}}, "known_limit": "Against measurements of liquid metals on crystals with a gap, this method's works of separation did worse than predicting no change. They are those of ideal, clean faces, and can be many times the measured ones, above all on diamond, SiC and nitrides. Where our DFT code holds a lanthanide's 4f shell in the core, it uses pslibrary's PAW files with an added f projector. That projector was set by agreement with VASP, so a repeat in VASP isn't wholly independent. Our DFT code often warns that a k-mesh, which is shifted off Γ, lacks the crystal's symmetry. For 107 bulk crystals with that warning, the HSE06 gaps were within 0.1 eV of VASP's. Its effect on the slabs is untested.", "warnings": ["The 4f electrons of Tb are held in the core, as for a trivalent atom, by pslibrary's PAW files with an added f projector that was set by agreement with VASP.", "Nothing tests how far the two crystals would react in time, or whether this interface could be grown. Other faces, endings or oxygen contents can give very different values."], "caution": "Some of these results are doubtful; see the notes after them.", "substrate": {"formula": "TiNiSn", "space_group": "F-43m", "lattice_lengths_A": [5.893, 5.893, 5.893], "face": "(100)", "cells_in_the_ending": 2, "outer_planes_before_relaxing": "Ni, Ti₂Sn₂ at 1.5 Å, Ni₂ at 2.9 Å", "on_the_relaxed_bare_face": "each element's outermost atom lies at a depth of 0.0 Å for Ni, 1.1 Å for Sn and 1.3 Å for Ti", "hse06_gap_eV": 0.6, "r2scan_rvv10_gap_without_spin_orbit_coupling_eV": 0.54, "spin_orbit_coupling_included": true, "bare_ionisation_energy_eV": 4.63, "bare_electron_affinity_eV": 4.03}, "film": {"formula": "Tb", "space_group": "P6_3/mmc", "lattice_lengths_A": [3.636, 3.636, 5.632], "face": "(10-10)", "cells_in_the_ending": 1, "outer_planes_before_relaxing": "Tb, Tb at 1.0 Å", "note": "The lattice lengths are the unstrained crystal's, and the bare levels the strained film's.", "bare_work_function_eV": 3.36}, "fit": "5 cells of Tb(10-10) on 6 of TiNiSn(100), with [0001] along [001], in 104.2 Å² and 184 atoms; the film is strained by +4.6% and −2.8% in the plane and −0.6% along its normal", "values": {"electron_barrier_eV": -0.01, "hole_barrier_eV": 0.61, "work_of_separation_J_per_m2": 2.98, "shortest_distance_across_A": 2.53, "interface_dipole_eV": -0.66}, "standard_errors": {"electron_barrier_eV": 0.2, "hole_barrier_eV": 0.2, "interface_dipole_eV": 0.2}, "definitions": {"electron_barrier_eV": "The substrate's conduction edge less the Fermi level.", "hole_barrier_eV": "The Fermi level less the substrate's valence edge.", "work_of_separation_J_per_m2": "The energy to part the interface into two relaxed slabs, with the film still strained.", "shortest_distance_across_A": "The shortest distance between an atom of the substrate and one of the film.", "interface_dipole_eV": "How far joining raises the film's levels against the substrate's, from where a common vacuum level puts them.", "standard_errors": "Rough allowances for tied endings, a field in a slab, charge in r²SCAN's bands or a semimetal's gap on the k-mesh. They aren't statistical, and leave out the method's own error."}, "search": ["the learned potential PET-MAD, with D3's dispersion, relaxed 32 placings, and has a work of separation of 3.03 J/m² for this one", "TiNiSn(100) is made neutral by a partly filled outer plane, and ends, before relaxing and in 2 cells of its face, in Ni, Ti₂Sn₂ at 1.5 Å, Ni₂ at 2.9 Å", "Tb ends, before relaxing and in one cell of its face, in Tb, Tb at 1.0 Å", "the potential has no spin, and was given Y in place of Tb"], "other_endings": [], "bonding": "shortest distance across 2.53 Å (Tb–Ni, the film's atom first); contacts within 1.17 times their covalent radii and 0.7 Å of both atoms' shortest: Tb–Ni 9.6 per nm² at 2.53–3.18 Å, Tb–Sn 10.6 per nm² at 3.05–3.70 Å, Tb–Ti 9.6 per nm² at 3.11–3.68 Å", "structure": {"cell_A": [[4.167, 4.167, 0.0], [-12.501, 12.501, 0.0], [0.0, 0.0, 48.0]], "symbols": "Ni Ti Sn Ti Sn Ni Ni Ti Sn Ti Sn Ni Ni Ti Sn Ti Sn Ni Ni Ti Sn Ti Sn Ni Ni Ti Sn Ti Sn Ni Ni Ti Sn Ti Sn Ni Ni Ti Sn Ti Sn Ni Ni Ti Sn Ti Sn Ni Ni Ti Sn Ti Sn Ni Ni Ti Sn Ti Sn Ni Ni Ti Sn Ti Sn Ni Ni Ti Sn Ti Sn Ni Ni Ti Sn Ti Sn Ni Ni Ti Sn Ti Sn Ni Ni Ti Sn Ti Sn Ni Ni Ti Sn Ti Sn Ni Ni Ti Sn Ti Sn Ni Ni Ti Sn Ti Sn Ni Ni Ti Sn Ti Sn Ni Ni Ti Sn Ti Sn Ni Ni Ti Sn Ti Sn Ni Ni Ti Sn Ti Sn Ni Ni Ti Sn Ti Sn Ni Ni Ti Sn Ti Sn Ni Tb Tb Tb Tb Tb Tb Tb Tb Tb Tb Tb Tb Tb Tb Tb Tb Tb Tb Tb Tb Tb Tb Tb Tb Tb Tb Tb Tb Tb Tb Tb Tb Tb Tb Tb Tb Tb Tb Tb Tb", "substrate_atoms": 144, "positions_from_the_learned_potential_A": [[0.0, 6.25, 6.62], [-1.96, 6.26, 7.96], [-0.0, 3.99, 7.71], [1.96, 6.25, 7.96], [-4.17, 4.35, 7.71], [-2.08, 4.17, 9.3], [2.08, 4.17, 9.3], [-4.17, 4.17, 10.75], [2.08, 6.25, 10.81], [0.0, 4.16, 10.75], [-10.42, 14.58, 10.81], [0.0, 6.25, 12.25], [0.0, 2.08, 12.25], [-2.08, 6.25, 13.72], [0.0, 4.17, 13.72], [-2.08, 2.08, 13.72], [0.0, 0.0, 13.72], [-2.08, 4.17, 15.2], [2.08, 4.17, 15.2], [-4.17, 4.17, 16.67], [-2.08, 2.08, 16.67], [0.0, 4.17, 16.67], [-10.42, 14.58, 16.67], [0.0, 6.25, 18.14], [0.0, 2.08, 18.14], [-2.08, 6.25, 19.62], [0.0, 4.17, 19.62], [-2.08, 2.08, 19.62], [0.0, 0.0, 19.62], [-2.08, 4.17, 21.09], [2.08, 4.17, 21.09], [-4.17, 4.17, 22.56], [-2.08, 2.08, 22.56], [0.0, 4.17, 22.56], [-10.42, 14.58, 22.56], [0.0, 6.25, 24.04], [0.0, 2.08, 24.04], [-2.09, 6.25, 25.48], [0.01, 4.16, 25.43], [-2.08, 2.08, 25.47], [-12.5, 12.5, 25.49], [-2.08, 4.17, 26.85], [2.08, 4.17, 26.93], [-0.08, 0.18, 28.4], [1.91, 6.31, 28.38], [-0.03, 4.09, 28.26], [2.11, 2.12, 28.55], [-0.14, 2.34, 29.81], [-4.17, 10.42, 6.62], [-6.12, 10.42, 7.96], [-4.17, 8.15, 7.71], [-2.21, 10.42, 7.96], [-8.34, 8.51, 7.71], [-6.25, 8.33, 9.3], [-2.08, 8.33, 9.3], [-8.33, 8.34, 10.75], [-2.09, 10.42, 10.81], [-4.17, 8.33, 10.75], [-2.08, 6.25, 10.81], [-4.17, 10.42, 12.25], [-4.17, 6.25, 12.25], [-6.25, 10.42, 13.72], [-4.17, 8.33, 13.72], [-6.25, 6.25, 13.72], [-4.17, 4.17, 13.72], [-6.25, 8.33, 15.2], [-2.08, 8.33, 15.2], [-8.33, 8.33, 16.67], [-6.25, 6.25, 16.67], [-4.17, 8.33, 16.67], [-2.08, 6.25, 16.67], [-4.17, 10.42, 18.14], [-4.17, 6.25, 18.14], [-6.25, 10.42, 19.62], [-4.17, 8.33, 19.62], [-6.25, 6.25, 19.62], [-4.17, 4.17, 19.62], [-6.25, 8.33, 21.09], [-2.08, 8.33, 21.09], [-8.33, 8.33, 22.56], [-6.25, 6.25, 22.56], [-4.17, 8.33, 22.56], [-2.08, 6.25, 22.56], [-4.17, 10.42, 24.04], [-4.17, 6.25, 24.04], [-6.25, 10.42, 25.58], [-4.18, 8.34, 25.5], [-2.08, 10.42, 25.55], [-0.02, 8.34, 25.43], [-6.23, 8.33, 27.02], [-2.08, 8.33, 26.95], [-4.13, 4.25, 28.27], [-2.13, 10.38, 28.56], [-4.1, 8.16, 28.42], [-1.91, 6.2, 28.4], [-4.03, 5.99, 29.81], [-8.33, 14.59, 6.62], [-10.29, 14.59, 7.96], [-8.34, 12.32, 7.71], [-6.38, 14.59, 7.96], [-0.0, 0.18, 7.71], [-10.42, 12.5, 9.3], [-6.25, 12.5, 9.3], [0.0, 0.0, 10.75], [-6.25, 14.58, 10.81], [-8.33, 12.5, 10.75], [-6.25, 10.42, 10.81], [-8.33, 14.58, 12.25], [-8.33, 10.42, 12.25], [-10.42, 14.58, 13.72], [-8.33, 12.5, 13.72], [-10.42, 10.42, 13.72], [-8.33, 8.33, 13.72], [-10.42, 12.5, 15.2], [-6.25, 12.5, 15.2], [-12.5, 12.5, 16.67], [-10.42, 10.42, 16.67], [-8.33, 12.5, 16.67], [-6.25, 10.42, 16.67], [-8.33, 14.58, 18.14], [-8.33, 10.42, 18.14], [-10.42, 14.58, 19.62], [-8.33, 12.5, 19.62], [-10.42, 10.42, 19.62], [-8.33, 8.33, 19.62], [-10.42, 12.5, 21.09], [-6.25, 12.5, 21.09], [-12.5, 12.5, 22.56], [-10.42, 10.42, 22.56], [-8.33, 12.5, 22.56], [-6.25, 10.42, 22.56], [-8.33, 14.58, 24.04], [-8.33, 10.42, 24.04], [2.08, 2.09, 25.54], [-8.34, 12.5, 25.53], [-6.25, 14.58, 25.57], [-4.17, 12.5, 25.53], [-10.45, 12.51, 27.01], [-6.26, 12.5, 27.07], [-8.28, 8.42, 28.45], [-6.46, 14.65, 28.61], [-8.41, 12.43, 28.45], [-6.06, 10.37, 28.62], [-8.35, 10.43, 29.82], [-8.36, 10.48, 41.38], [-5.03, 11.31, 40.31], [-9.61, 11.73, 38.34], [-6.28, 12.56, 37.25], [-8.37, 10.47, 35.14], [-5.05, 11.31, 34.11], [-9.6, 11.67, 31.89], [-6.28, 12.53, 30.94], [-10.86, 12.98, 41.38], [-7.53, 13.81, 40.31], [0.39, 1.73, 38.34], [-8.78, 15.06, 37.25], [-10.85, 12.95, 35.17], [-7.52, 13.79, 34.09], [0.38, 1.66, 32.2], [-8.72, 14.95, 31.08], [-0.86, 2.98, 41.38], [2.47, 3.81, 40.31], [-2.11, 4.23, 38.34], [1.22, 5.06, 37.25], [-0.89, 2.99, 35.11], [2.47, 3.76, 34.19], [-2.11, 4.2, 31.34], [1.35, 4.88, 31.0], [-3.36, 5.48, 41.38], [-0.03, 6.31, 40.31], [-4.61, 6.73, 38.34], [-1.28, 7.56, 37.25], [-3.34, 5.46, 35.11], [-0.04, 6.3, 33.92], [-4.61, 6.77, 32.16], [-1.43, 7.72, 30.98], [-5.86, 7.98, 41.38], [-2.53, 8.81, 40.31], [-7.11, 9.23, 38.34], [-3.78, 10.06, 37.25], [-5.88, 7.99, 35.17], [-2.54, 8.85, 34.18], [-7.13, 9.26, 31.92], [-3.84, 10.14, 31.08]], "relaxed_positions_A": [[0.0, 6.25, 6.62], [-1.96, 6.26, 7.96], [-0.0, 3.99, 7.71], [1.96, 6.25, 7.96], [-4.17, 4.35, 7.71], [-2.08, 4.17, 9.3], [2.08, 4.17, 9.3], [-4.17, 4.17, 10.75], [2.08, 6.25, 10.81], [0.0, 4.16, 10.75], [-10.42, 14.58, 10.81], [0.0, 6.25, 12.25], [0.0, 2.08, 12.25], [-2.08, 6.25, 13.72], [0.0, 4.17, 13.72], [-2.08, 2.08, 13.72], [0.0, 0.0, 13.72], [-2.08, 4.17, 15.2], [2.08, 4.17, 15.2], [-4.17, 4.17, 16.67], [-2.08, 2.08, 16.67], [0.0, 4.17, 16.67], [-10.42, 14.58, 16.67], [0.0, 6.25, 18.14], [0.0, 2.08, 18.14], [-2.08, 6.25, 19.62], [0.0, 4.17, 19.62], [-2.08, 2.08, 19.62], [0.0, 0.0, 19.62], [-2.08, 4.17, 21.09], [2.08, 4.17, 21.09], [-4.17, 4.17, 22.56], [-2.08, 2.08, 22.56], [0.0, 4.17, 22.56], [-10.42, 14.58, 22.56], [0.0, 6.25, 24.04], [0.0, 2.08, 24.04], [-2.1, 6.25, 25.49], [0.02, 4.17, 25.45], [-2.07, 2.09, 25.49], [-12.49, 12.5, 25.5], [-2.08, 4.17, 26.89], [2.09, 4.19, 26.94], [-0.04, 0.14, 28.44], [1.99, 6.31, 28.44], [-0.02, 4.14, 28.31], [2.13, 2.13, 28.5], [-0.06, 2.33, 29.84], [-4.17, 10.42, 6.62], [-6.12, 10.42, 7.96], [-4.17, 8.15, 7.71], [-2.21, 10.42, 7.96], [-8.34, 8.51, 7.71], [-6.25, 8.33, 9.3], [-2.08, 8.33, 9.3], [-8.33, 8.34, 10.75], [-2.09, 10.42, 10.81], [-4.17, 8.33, 10.75], [-2.08, 6.25, 10.81], [-4.17, 10.42, 12.25], [-4.17, 6.25, 12.25], [-6.25, 10.42, 13.72], [-4.17, 8.33, 13.72], [-6.25, 6.25, 13.72], [-4.17, 4.17, 13.72], [-6.25, 8.33, 15.2], [-2.08, 8.33, 15.2], [-8.33, 8.33, 16.67], [-6.25, 6.25, 16.67], [-4.17, 8.33, 16.67], [-2.08, 6.25, 16.67], [-4.17, 10.42, 18.14], [-4.17, 6.25, 18.14], [-6.25, 10.42, 19.62], [-4.17, 8.33, 19.62], [-6.25, 6.25, 19.62], [-4.17, 4.17, 19.62], [-6.25, 8.33, 21.09], [-2.08, 8.33, 21.09], [-8.33, 8.33, 22.56], [-6.25, 6.25, 22.56], [-4.17, 8.33, 22.56], [-2.08, 6.25, 22.56], [-4.17, 10.42, 24.04], [-4.17, 6.25, 24.04], [-6.26, 10.42, 25.58], [-4.18, 8.34, 25.5], [-2.08, 10.42, 25.54], [-0.02, 8.33, 25.45], [-6.24, 8.34, 27.01], [-2.08, 8.31, 26.95], [-4.14, 4.2, 28.32], [-2.13, 10.38, 28.52], [-4.13, 8.2, 28.44], [-1.98, 6.2, 28.44], [-4.1, 6.02, 29.83], [-8.33, 14.59, 6.62], [-10.29, 14.59, 7.96], [-8.34, 12.32, 7.71], [-6.38, 14.59, 7.96], [-0.0, 0.18, 7.71], [-10.42, 12.5, 9.3], [-6.25, 12.5, 9.3], [0.0, 0.0, 10.75], [-6.25, 14.58, 10.81], [-8.33, 12.5, 10.75], [-6.25, 10.42, 10.81], [-8.33, 14.58, 12.25], [-8.33, 10.42, 12.25], [-10.42, 14.58, 13.72], [-8.33, 12.5, 13.72], [-10.42, 10.42, 13.72], [-8.33, 8.33, 13.72], [-10.42, 12.5, 15.2], [-6.25, 12.5, 15.2], [-12.5, 12.5, 16.67], [-10.42, 10.42, 16.67], [-8.33, 12.5, 16.67], [-6.25, 10.42, 16.67], [-8.33, 14.58, 18.14], [-8.33, 10.42, 18.14], [-10.42, 14.58, 19.62], [-8.33, 12.5, 19.62], [-10.42, 10.42, 19.62], [-8.33, 8.33, 19.62], [-10.42, 12.5, 21.09], [-6.25, 12.5, 21.09], [-12.5, 12.5, 22.56], [-10.42, 10.42, 22.56], [-8.33, 12.5, 22.56], [-6.25, 10.42, 22.56], [-8.33, 14.58, 24.04], [-8.33, 10.42, 24.04], [2.08, 2.09, 25.53], [-8.33, 12.5, 25.52], [-6.24, 14.59, 25.58], [-4.17, 12.5, 25.52], [-10.44, 12.5, 27.0], [-6.25, 12.5, 27.07], [-8.3, 8.44, 28.43], [-6.45, 14.63, 28.62], [-8.39, 12.39, 28.43], [-6.07, 10.38, 28.62], [-8.35, 10.42, 29.81], [-8.36, 10.46, 41.3], [-5.03, 11.29, 40.23], [-9.61, 11.71, 38.26], [-6.28, 12.54, 37.17], [-8.37, 10.46, 35.08], [-5.06, 11.27, 34.08], [-9.65, 11.65, 31.83], [-6.28, 12.52, 31.0], [-10.86, 12.96, 41.3], [-7.53, 13.79, 40.23], [0.39, 1.71, 38.26], [-8.78, 15.04, 37.17], [-10.86, 12.94, 35.1], [-7.51, 13.8, 34.06], [0.22, 1.61, 32.24], [-8.8, 14.89, 31.1], [-0.86, 2.96, 41.3], [2.47, 3.79, 40.23], [-2.11, 4.21, 38.26], [1.22, 5.04, 37.17], [-0.89, 2.99, 35.08], [2.42, 3.75, 34.2], [-2.11, 4.2, 31.32], [1.32, 4.83, 31.03], [-3.36, 5.46, 41.3], [-0.03, 6.29, 40.23], [-4.61, 6.71, 38.26], [-1.28, 7.54, 37.17], [-3.34, 5.43, 35.08], [-0.04, 6.29, 33.88], [-4.44, 6.78, 32.22], [-1.38, 7.76, 31.02], [-5.86, 7.96, 41.3], [-2.53, 8.79, 40.23], [-7.11, 9.21, 38.26], [-3.78, 10.04, 37.17], [-5.87, 7.97, 35.1], [-2.48, 8.84, 34.2], [-7.09, 9.26, 31.87], [-3.76, 10.18, 31.11]], "largest_force_eV_per_A": 0.047}, "notes_on_the_results": {"warnings": ["Alone, the slab of TiNiSn has states deep in its gap, as a face that isn't fully reconstructed does. Its bare levels, the dipole and the work may therefore be far from a real surface's, and so may the line-up where the crystals hardly bond.", "The Fermi level has reached r²SCAN's own conduction band, whose carriers hold it back, so the barriers are less sure. The edges are read just behind the relaxed atoms.", "A negative barrier's size isn't reliable, since the edges were corrected after the charge had settled, and the k-mesh misses the band's extremum. It means that there is little or no barrier, and that the other is about the gap."]}, "run_times": ["structure search with the learned potential PET-MAD and D3 (184 atoms): 199 s on 16 vCPUs (AMD EPYC).", "r²SCAN+rVV10 potentials and edges of a bulk crystal in our DFT code (3 atoms): 7 s on 16 vCPUs (AMD EPYC).", "HSE06 band edges of a bulk crystal in our DFT code (3 atoms): 9 s on 16 vCPUs (Intel Xeon).", "r²SCAN+rVV10 relaxation of a slab in our DFT code, 3 runs (40 to 184 atoms): 195 to 1,791 s each on 16 vCPUs (AMD EPYC, Intel Xeon).", "r²SCAN+rVV10 single point of a slab in our DFT code (184 atoms): 346 s on 60 vCPUs (AMD EPYC).", "r²SCAN+rVV10 single point of a slab in our DFT code, 2 runs (40 to 144 atoms): 82 to 401 s each on 16 vCPUs (Intel Xeon)."]}